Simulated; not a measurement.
{"formula": "Fr2CaCl4", "space_group": "I4/mmm", "property": "effective masses", "method": {"name": "r²SCAN+rVV10 without spin–orbit coupling or phonons, as the bare bands' conductivity masses, averaged over each edge's carriers at 300 K", "program": "The DFT code and BoltzTraP2 26.3.1"}, "notes": ["A carrier's mass is the harmonic mean over directions.", "The distance to the next band is the least at one k-point, among the states within 0.1 eV of the edge.", "Spin–orbit coupling on its heavy atoms can change the masses markedly.", "Coordinates of k are in the reciprocal axes of the conventional cell.", "The remaining notes are on the crystal's structure and ground state.", "Nearly all the compounds of Fr from which the hull is built are copies of like elements' compounds, so a missing competing phase is likelier than usual.", "The gap of a halide in r²SCAN+rVV10 is typically 25 to 35% too narrow, by our tests."], "caution": "Some of these results are doubtful; see the notes after them.", "values": {"electron_mass_mₑ": 0.4, "electron_masses_by_direction_mₑ": {"in the ab plane": 0.38, "along c": 0.43}, "electron_density_of_states_mass_mₑ": 0.39, "effective_density_of_conduction_states_at_300_K_per_cm3": 6.1e+18, "conduction_bottom_at": "Γ", "distance_to_the_next_conduction_band_eV": 0.59, "hole_mass_mₑ": 6.0, "hole_masses_by_direction_mₑ": {"in the ab plane": 7.6, "along c": 4.2}, "hole_density_of_states_mass_mₑ": 12, "effective_density_of_valence_states_at_300_K_per_cm3": 1e+21, "valence_top_at": "near k = (0.27, 0, 0)", "distance_to_the_next_valence_band_eV": 0.0}, "structure": {"cell": {"a": 5.355, "c": 17.477}, "sites": [["Fr", "4e", 0, 0, 0.3557], ["Ca", "2a", 0, 0, 0], ["Cl", "4c", 0, 0.5, 0], ["Cl", "4e", 0, 0, 0.1557]], "relaxed_in": "r²SCAN+rVV10", "starting_structure": "a guess, made by putting other elements into another crystal's structure, with its cell estimated from like compounds, by learned potentials and a fit to DFT's volumes"}, "ground_state": {"method": "r²SCAN+rVV10", "program": "dft", "energy_above_hull_meV_per_atom": 8, "magnetic_order": "none"}, "notes_on_the_results": {"on_the_method": {"known_error": "We have no test on bands as narrow as its holes', whose masses depend strongly on the functional, and whose real carriers often hop as small polarons, while in our tests the electrons' masses of 12 semiconductors were 8% off HSE06's."}}, "run_times": {"this_property": ["r²SCAN+rVV10 single point with band energies, 2 runs (7 atoms, 36 k-points): 21 s (bands at 30 k-points) and 30 s (bands at 19 k-points) on 4 vCPUs (Intel Xeon).", "r²SCAN+rVV10 single point with band energies, 4 runs (7 atoms, 36 k-points): from 8 s (bands at 182 k-points) to 30 s (bands at 320 k-points) on 16 vCPUs, summing to 77 s.", "BoltzTraP2, band interpolation and Boltzmann transport (7 atoms, 7 bands, 420 irreducible k-points): 11 s on 4 vCPUs (Intel Xeon).", "Together these used 25 vCPU-minutes."]}}